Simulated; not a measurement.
{"material": "P4/mmm FePt(101) on R3m MoS₂(0001)", "family": "metals on semiconductors and insulators", "design": {"substrate": "MoS2 R3m", "film": "FePt", "fit": 1}, "method": "One abrupt interface between two stoichiometric slabs in vacuum, at 0 K, with the film strained to the substrate. Each crystal was relaxed beforehand in r²SCAN+rVV10 in VASP. The learned potential PET-MAD ranked its faces and endings, and with D3 chose the arrangement, and but for a ferromagnet set the film's thinning and inner displacements and each slab's far face, which DFT holds as they are. r²SCAN+rVV10 in our DFT code (PAW, 480 eV, dipole correction) relaxed up to 6 Å on each side of the interface, and the same atoms of each slab alone, for up to three pairs of endings. The values are those of the pair with the highest work of separation less what its two cuts cost in the potential. Band edges are those of the unstrained bulk crystals in HSE06, plus any spin–orbit shift from r²SCAN in VASP, lined up by the atoms' potentials in each slab's middle, and followed to the interface along any field there.", "check_against_measurements": {"summary": "The barriers were compared with published measurements on 249 pairs, whatever face was measured and with a pair's two barriers related by its measured gap, and were 0.45 eV off for electrons and 0.53 for holes (root mean square), with the largest misses on wide gaps. Their differences between two substrates under one metal beat predicting none, though for electrons only narrowly without the gaps of over 5 eV, but those between two metals on one substrate didn't: they were 0.44 eV off against 0.38, though 70% of those measured at 0.2 eV or more had the right sign. The works were compared with those of 62 pairs, mostly from liquid drops on ceramics or glass and then raised by 28% (the median by which the solid metals' calculated surface energies exceed their liquids' measured surface tensions), and were 0.76 J/m² too high on average, most of all on nitrides, SiC and diamond, and their differences were worse than predicting none (1.04 against 0.54 J/m²). The dipole is unchecked. Where two metals' barriers were calculated to differ by 0.65 eV or more, the measured difference was typically a third of that, so a ranking of metals is the calculation's, and may not hold in real contacts. The 25 electron barriers that were calculated at 0.6 eV or less, with 1.5 eV or more for holes, were 0.5 eV too low on average. About a fifth of the library was added after this comparison: most of its magnets, ordered alloys and semimetals, every crystal of over 24 atoms, and those with Pr, Nd or a noble gas. Eleven electron barriers with those metals, seven of them Cr's, were then 0.77 eV off, or 0.43 without Cr on BN, which was 2.2 eV too low. Three more were stopped unfinished.", "properties": {"electron barrier": {"bar": "missed, with an error in a change of substrate of 0.63 eV, against a bar of 0.40 and 1.31 for predicting no change", "least_change_taken_as_resolved": "0.65 eV"}, "hole barrier": {"bar": "missed, with an error in a change of substrate of 0.80 eV, against a bar of 0.40 and 1.71 for predicting no change", "least_change_taken_as_resolved": "0.8 eV"}}, "failed": {"a barrier's change between two metals on one substrate": "an error of 0.44 eV, against a bar of 0.40 and 0.38 for predicting no change", "work of separation": "an error in a change of 1.04 J/m², against a bar of 0.45 and 0.54 for predicting no change"}}, "known_limit": "Against measurements of liquid metals on crystals with a gap, this method's works of separation did worse than predicting no change. They are those of ideal, clean faces, and can be many times the measured ones, above all on diamond, SiC and nitrides. Our DFT code often warns that a k-mesh, which is shifted off Γ, lacks the crystal's symmetry. For 107 bulk crystals with that warning, the HSE06 gaps were within 0.1 eV of VASP's. Its effect on the slabs is untested.", "warnings": ["Nothing tests whether the two crystals would react, or whether this interface could be grown. Other faces, endings or oxygen contents can give very different values."], "substrate": {"formula": "MoS2", "space_group": "R3m", "lattice_lengths_A": [3.178, 3.178, 18.608], "face": "(0001)", "cells_in_the_ending": 1, "outer_planes_before_relaxing": "S, Mo at 1.6 Å", "hse06_gap_eV": 1.41, "spin_orbit_coupling_included": true, "bare_ionisation_energy_eV": 5.74, "bare_electron_affinity_eV": 4.32}, "film": {"formula": "FePt", "space_group": "P4/mmm", "lattice_lengths_A": [2.727, 2.727, 3.709], "face": "(101)", "cells_in_the_ending": 1, "outer_planes_before_relaxing": "FePt, FePt at 2.2 Å", "bare_work_function_eV": 4.91}, "fit": "2 cells of FePt(101) on 3 of MoS₂(0001), with [11-1] along [10-10], in 26.2 Å² and 60 atoms; the film is strained by +3.5% and +0.9% in the plane and −2.4% along its normal", "values": {"electron_barrier_eV": 0.51, "hole_barrier_eV": 0.9, "work_of_separation_J_per_m2": 1.22, "shortest_distance_across_A": 2.36, "interface_dipole_eV": 0.07}, "standard_errors": {}, "definitions": {"electron_barrier_eV": "The substrate's conduction edge less the Fermi level.", "hole_barrier_eV": "The Fermi level less the substrate's valence edge.", "work_of_separation_J_per_m2": "The energy to part the interface into two relaxed slabs, with the film still strained.", "shortest_distance_across_A": "The shortest distance between an atom of the substrate and one of the film.", "interface_dipole_eV": "How far joining raises the film's levels against the substrate's, from where a common vacuum level puts them."}, "search": ["the learned potential PET-MAD, with D3's dispersion, relaxed 32 placings, and has a work of separation of 1.47 J/m² for this one", "MoS₂ ends, before relaxing and in one cell of its face, in S, Mo at 1.6 Å", "FePt ends, before relaxing and in one cell of its face, in FePt, FePt at 2.2 Å", "the potential has no spin, and was given Cr in place of Fe", "in the search, ferromagnetic FePt kept its bulk's structure throughout"], "other_endings": [], "bonding": "shortest distance across 2.36 Å (Pt–S, the film's atom first); contacts within 1.17 times their covalent radii and 0.7 Å of both atoms' shortest: Pt–S 7.6 per nm² at 2.36–2.39 Å, Fe–S 3.8 per nm² at 2.54 Å", "structure": {"cell_A": [[0.0, 5.504, 0.0], [-4.766, -2.752, 0.0], [0.0, 0.0, 48.0]], "symbols": "S Mo S S Mo S S Mo S S Mo S S Mo S S Mo S S Mo S S Mo S S Mo S S Mo S S Mo S S Mo S Fe Pt Fe Pt Fe Pt Fe Pt Fe Pt Fe Pt Fe Pt Fe Pt Fe Pt Fe Pt Fe Pt Fe Pt", "substrate_atoms": 36, "positions_from_the_learned_potential_A": [[-1.59, 0.93, 6.8], [-1.59, 2.76, 8.35], [-1.59, 0.93, 9.91], [-3.18, 0.0, 12.94], [-3.18, 1.83, 14.5], [-3.18, 0.0, 16.05], [-3.18, 1.83, 19.15], [-1.59, 0.92, 20.7], [-3.18, 1.83, 22.26], [-1.59, 0.91, 25.24], [-1.53, 2.71, 26.79], [-1.61, 0.88, 28.5], [-3.18, -1.83, 6.8], [-3.18, 0.01, 8.35], [-3.18, -1.82, 9.91], [-0.0, 0.0, 12.94], [-0.0, 1.83, 14.5], [-4.77, -2.75, 16.05], [-4.77, -0.92, 19.15], [-3.18, -1.83, 20.7], [-4.77, -0.92, 22.26], [-3.17, 3.66, 25.26], [-3.18, 0.04, 26.79], [-3.16, 3.66, 28.22], [-0.0, 3.68, 6.8], [-0.0, 0.01, 8.35], [-0.0, 3.68, 9.91], [-1.59, 2.75, 12.94], [-1.59, 4.59, 14.5], [-1.59, 2.75, 16.05], [-1.59, 4.59, 19.15], [-0.0, 3.67, 20.7], [-1.59, 4.59, 22.26], [-4.76, 0.92, 25.24], [-0.04, 5.48, 26.79], [-4.76, 0.93, 28.54], [-0.08, 0.54, 41.2], [-2.46, -0.84, 41.2], [-4.01, -0.77, 39.06], [-4.01, 1.99, 39.06], [-3.17, 0.68, 36.91], [-3.17, 3.43, 36.91], [-4.72, -2.0, 34.77], [-2.34, -0.62, 34.77], [-3.88, -0.55, 32.63], [-3.88, 2.2, 32.63], [-0.66, 5.03, 30.48], [-3.05, 3.65, 30.48], [-2.46, 1.91, 41.2], [-0.08, 3.29, 41.2], [-1.63, 3.36, 39.06], [-1.63, 0.61, 39.06], [-0.79, 4.81, 36.91], [-0.79, 2.06, 36.91], [-2.34, 2.13, 34.77], [-4.72, 0.76, 34.77], [-1.5, 3.58, 32.63], [-1.5, 0.83, 32.63], [-3.05, 0.9, 30.48], [-0.66, 2.28, 30.48]], "relaxed_positions_A": [[-1.59, 0.93, 6.8], [-1.59, 2.76, 8.35], [-1.59, 0.93, 9.91], [-3.18, 0.0, 12.94], [-3.18, 1.83, 14.5], [-3.18, 0.0, 16.05], [-3.18, 1.83, 19.15], [-1.59, 0.92, 20.7], [-3.18, 1.83, 22.26], [-1.54, 0.85, 25.34], [-1.56, 2.7, 26.87], [-1.6, 0.89, 28.48], [-3.18, -1.83, 6.8], [-3.18, 0.01, 8.35], [-3.18, -1.82, 9.91], [0.0, 0.0, 12.94], [0.0, 1.83, 14.5], [-4.77, -2.75, 16.05], [-4.77, -0.92, 19.15], [-3.18, -1.83, 20.7], [-4.77, -0.92, 22.26], [-3.17, 3.61, 25.34], [-3.15, -0.05, 26.87], [-3.09, 3.65, 28.46], [-0.0, 3.68, 6.8], [-0.0, 0.01, 8.35], [-0.0, 3.68, 9.91], [-1.59, 2.75, 12.94], [-1.59, 4.59, 14.5], [-1.59, 2.75, 16.05], [-1.59, 4.59, 19.15], [0.0, 3.67, 20.7], [-1.59, 4.59, 22.26], [-4.74, 0.89, 25.34], [0.03, 5.45, 26.93], [-4.74, 0.8, 28.47], [0.44, 1.09, 41.53], [-1.94, -0.29, 41.53], [-3.49, -0.22, 39.38], [-3.49, 2.53, 39.38], [-2.66, 1.23, 37.24], [-2.66, 3.98, 37.24], [-4.19, -1.44, 35.08], [-1.82, -0.07, 35.08], [-3.35, -0.02, 32.9], [-3.39, 2.72, 32.96], [-0.29, 5.47, 30.91], [-2.65, 4.04, 30.74], [-1.94, 2.46, 41.53], [0.44, 3.84, 41.53], [-1.11, 3.91, 39.38], [-1.11, 1.16, 39.38], [-0.27, 5.36, 37.24], [-0.27, 2.61, 37.24], [-1.82, 2.68, 35.09], [-4.21, 1.29, 35.09], [-1.03, 4.14, 32.89], [-0.97, 1.42, 32.94], [-2.47, 1.29, 30.83], [-0.14, 2.86, 30.76]], "largest_force_eV_per_A": 0.071}, "run_times": ["structure search with the learned potential PET-MAD and D3 (60 atoms): 86 s on 16 vCPUs (AMD EPYC).", "r²SCAN+rVV10 potentials and edges of a bulk crystal in our DFT code (3 atoms): 9 s on 16 vCPUs (AMD EPYC).", "HSE06 band edges of a bulk crystal in our DFT code (3 atoms): 17 s on 16 vCPUs (AMD EPYC).", "r²SCAN+rVV10 relaxation of a slab in our DFT code, 4 runs (24 to 60 atoms): 31 to 1,312 s each on 16 vCPUs (AMD EPYC).", "r²SCAN+rVV10 single point of a slab in our DFT code, 3 runs (24 to 60 atoms): 35 to 335 s each on 16 vCPUs (AMD EPYC)."]}